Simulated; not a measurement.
{"property": "cleavage with guests", "host": "InP", "host_structure": "zinc-blende", "plane": "(1 1 0)", "guest": "H between sites", "coverage": "8.11 per nm², which is 2 in 1 of the plane's own cells", "series": ["The cleavage of zinc-blende InP on (1 1 0), with guests between sites, 2 in 1 cell", "The cleavage of zinc-blende InP on (1 1 0), with H between sites"], "definition": "The guests lie in an ordered sheet at the cut. The work of separation is the energy to part the crystal at a cut, per unit area, and so is the sum of the two new faces' energies. The rigid one moves the two sides apart with no atom relaxed, and the traction is its slope with the opening. The relaxed work's change for each guest is the guest's energy on the new face less that in the crystal, which is the segregation energy in Rice and Wang's theory of embrittlement. A negative one weakens the crystal. The number of guests is fixed, as in a fast fracture, and every cell is neutral. The relaxed work takes them from their lowest form in the crystal to their lowest on a face, and the rigid one parts the crystal as it has relaxed around them. The rigid values are those of one cut. The cut one layer further along, or one that leaves the guests on the other half, can be weaker. Other defects of the same atoms in the crystal, such as a guest on a host atom's site, with that atom pushed out, weren't searched, and may be lower. The z axis is the plane's normal, so a slab's upper face is (1 1 0).", "method": "r²SCAN in VASP 6.6.1 (a patched build), on 14 sites that are 14.6 Å thick, in a cell of 4.18 × 5.91 Å, with about 12.5 Å of vacuum once they're apart. The learned potential PET-MAD ranked the plane's cuts, of which r²SCAN's lowest was taken, and searched the clean faces for a reconstruction in this cell. It then relaxed the guest from a grid over the faces and from just under them, with the second on either face or in a molecule, and from the crystal's empty spheres and bonds near the cut, in 777 relaxations. r²SCAN relaxed the lowest forms, and every value and structure here is DFT's. In the crystal the plane's lattice and the cell's lean were held, and its height relaxed on the coarser mesh, so the traction at no opening isn't quite zero. The guest was given no moment of its own in its relaxations. Proposed forms in which a layer peels off were left out, since in a metastable crystal they begin another phase. So were clean faces on which the search's heat or hard shakes had put an atom on another element's site, or sunk one metal below another, which takes diffusion. The slab's middle, with 2 of its atoms, was held as in the crystal. The rest was relaxed on 16 k-points, and the energy is on 48 k-points, with Gaussian smearing of 0.1 eV and, where its faces differ, a dipole correction. A relaxation had that only if the slab has a gap and its two vacuum levels differ by over 1 eV. The closed cell has the same points in the plane, and its cut was opened by lengthening its third vector, with fewer points along that as it opens. All values are from plane waves to 600 eV and the PAW datasets In_d_GW, P_h and H_GW. Stresses were corrected for the basis's Pulay stress. Moments, parallel on each face, were tried on the atoms that lose bonds, in the rigid cut and in any low slab with a gap under 0.6 eV. A magnetic state is given if it's over 4 meV lower, so where moments are just setting in, a traction can be too high by a few per cent of the peak. PBEsol and r²SCAN+rVV10 repeated the key energies, and the traction at r²SCAN's peak, as single points on its structures, strained to their own lattices, but for r²SCAN+rVV10, which is on r²SCAN's. HSE06 repeated the relaxed work on the unstrained structures and 12 k-points, with r²SCAN's change to the finer mesh added. The other functionals had the starting moments of r²SCAN's magnetic states, and tried no others. Bader's charges are from critic2. Neighbours are listed out to 3.12 Å, or to 1.22 times the nearest one's distance if that is more, and gaps are those on the k-mesh. There is no spin–orbit coupling, zero-point motion or temperature.", "known_errors": "Values of this sort haven't been checked against measurements. In a few tests, a finer k-mesh, a thicker slab or single points in a second code, our DFT code, moved a guest's change in the relaxed work by about 0.01 eV, or under 1% of its cell's work. A harder search of 9 random cases moved none by over 0.01 eV. Those forms are included, but a face, or a guest on a site, may have a lower one too. The changes in the rigid work and the traction depend far more on the guest's form, and on how it lies to the cut: with N in AlN, two equally low forms give the first as 0.0 and −1.0 eV. ", "change_in_the_relaxed_work_eV_per_guest": {"r2SCAN": -0.65, "PBEsol": -0.56, "r2SCAN+rVV10": -0.63, "HSE06": -0.68}, "agreement_on_that_change": "The methods agree on the sign. They span 0.12 eV, or 19% of their mean size.", "change_in_the_relaxed_work_percent": {"r2SCAN": -58.8, "PBEsol": -53.2, "r2SCAN+rVV10": -48.3, "HSE06": -65.2}, "relaxed_work_of_separation_J_per_m2": {"with_guests": {"r2SCAN": 0.592, "PBEsol": 0.646, "r2SCAN+rVV10": 0.869, "HSE06": 0.473}, "clean": {"r2SCAN": 1.437, "PBEsol": 1.382, "r2SCAN+rVV10": 1.681, "HSE06": 1.361}}, "peak_traction_GPa": {"clean": {"r2SCAN": 14.5, "PBEsol": 14.3, "r2SCAN+rVV10": 15.1}}, "cut": {"bonds_broken_in_the_cell": "2 In–P of 2.56 Å", "outermost_atoms": "1 In + 1 P on both faces", "gap_between_its_atomic_planes_ang": 2.09}, "perfect_crystal_r2SCAN": {"space_group": "F-43m (216)", "conventional_cell_to_which_the_indices_refer": {"a_ang": 5.906}, "gap_eV": 1.02, "atoms": [{"element": "In", "neighbours_ang": "4 P at 2.558", "bader_charge_e": 0.95}, {"element": "P", "neighbours_ang": "4 In at 2.558", "bader_charge_e": -0.95}]}, "guest_in_the_crystal_r2SCAN": {"guests": [{"distance_from_the_cut's_middle_ang": 1.33, "neighbours_ang": "1 H at 0.747, 1 In at 2.411, 1 In at 2.447, 1 P at 2.583, 1 In at 2.844, 1 In at 2.859, 1 P at 2.907, 1 P at 3.014, 1 P at 3.036, 1 P at 3.046", "bader_charge_e": -0.04}, {"distance_from_the_cut's_middle_ang": 0.81, "neighbours_ang": "1 H at 0.747, 1 In at 2.405, 1 In at 2.452, 1 P at 2.584, 1 In at 2.829, 1 In at 2.873, 1 P at 2.926, 3 P at 3.026", "bader_charge_e": -0.06}], "expansion_along_the_normal_ang": 0.12, "gap_eV": 1.13, "starts_on_the_coarser_mesh": [{"start": "one of the search's", "ended": "as the one given"}, {"start": "one of the search's", "energy_eV": 0.13, "guests": [{"distance_from_the_cut's_middle_ang": 0.88, "neighbours_ang": "1 H at 0.745, 1 P at 2.315, 1 In at 2.636, 2 P at 2.656, 1 In at 2.767, 1 P at 2.896, 1 In at 2.975, 1 In at 3.034"}, {"distance_from_the_cut's_middle_ang": 1.23, "neighbours_ang": "1 H at 0.745, 1 P at 2.276, 1 P at 2.618, 1 P at 2.682, 1 In at 2.743, 1 In at 2.764, 1 P at 2.917, 1 In at 2.968, 1 In at 3.032"}]}, {"start": "one of the search's", "energy_eV": 0.13, "guests": [{"distance_from_the_cut's_middle_ang": 1.2, "neighbours_ang": "1 H at 0.746, 1 P at 2.222, 1 P at 2.688, 1 P at 2.724, 1 In at 2.732, 1 In at 2.804, 1 P at 2.875, 1 In at 2.882"}, {"distance_from_the_cut's_middle_ang": 0.93, "neighbours_ang": "1 H at 0.746, 1 P at 2.410, 1 P at 2.532, 1 P at 2.660, 1 In at 2.707, 1 In at 2.740, 1 P at 2.921, 1 In at 2.934, 1 In at 3.076"}]}, {"start": "one of the search's", "energy_eV": 0.13, "guests": [{"distance_from_the_cut's_middle_ang": 0.89, "neighbours_ang": "1 H at 0.745, 1 P at 2.304, 1 P at 2.606, 1 P at 2.650, 2 In at 2.757, 1 P at 2.935, 1 In at 2.992, 1 In at 3.005"}, {"distance_from_the_cut's_middle_ang": 1.31, "neighbours_ang": "1 H at 0.745, 1 P at 2.288, 1 In at 2.647, 1 P at 2.666, 1 P at 2.697, 1 In at 2.755, 1 P at 2.876, 1 In at 2.933, 1 In at 3.075"}]}, {"start": "a shake of the best", "energy_eV": 0.0}], "structure": {"cell_ang": [[4.176, 0.0, 0.0], [0.0, 5.906, 0.0], [-2.088, -2.953, 14.74]], "atoms_ang": ["In 2.150 3.001 0.868", "P 0.058 -1.398 0.817", "In 4.225 5.946 2.920", "P 2.136 1.518 2.941", "In 6.297 8.909 5.024", "P 4.209 4.478 5.016", "In 8.370 11.862 7.102", "P 6.282 7.431 7.110", "In 10.443 14.805 9.206", "P 8.356 10.377 9.185", "In 12.518 17.766 11.257", "P 10.434 13.367 11.309", "In 14.643 20.817 13.433", "P 12.555 16.368 13.433", "H 33.709 42.876 13.177", "H 24.818 31.083 13.694"]}}, "guest_on_a_face_r2SCAN": {"guests": [{"face": "upper", "height_over_the_host's_outermost_atom_ang": 0.92, "neighbours_ang": "1 P at 1.414", "bader_charge_e": -0.43}, {"face": "upper", "height_over_the_host's_outermost_atom_ang": 1.43, "neighbours_ang": "1 In at 1.728", "bader_charge_e": -0.33}], "slab_gap_eV": 1.5, "ionisation_energy_of_the_highest_filled_level_which_may_be_a_surface_state_eV": {"upper_face": 5.25, "lower_face": 5.43}, "starts_on_the_coarser_mesh": [{"start": "one of the search's", "ended": "as the one given"}, {"start": "one of the search's", "energy_eV": 0.44, "guests": [{"face": "upper", "height_over_the_host's_outermost_atom_ang": 5.69, "neighbours_ang": "1 H at 0.742"}, {"face": "upper", "height_over_the_host's_outermost_atom_ang": 6.41, "neighbours_ang": "1 H at 0.742"}]}, {"start": "one of the search's", "energy_eV": 0.51, "guests": [{"face": "upper", "height_over_the_host's_outermost_atom_ang": -1.66, "neighbours_ang": "1 P at 1.418, 1 In at 2.680, 2 In at 2.734, 2 P at 2.882, 1 P at 2.959"}, {"face": "upper", "height_over_the_host's_outermost_atom_ang": 1.42, "neighbours_ang": "1 In at 1.722"}]}, {"start": "one of the search's", "energy_eV": 0.66, "guests": [{"face": "upper", "height_over_the_host's_outermost_atom_ang": 0.29, "neighbours_ang": "1 P at 1.421, 1 H at 2.076, 1 H at 2.811, 1 In at 2.985"}, {"face": "upper", "height_over_the_host's_outermost_atom_ang": -0.49, "neighbours_ang": "1 P at 1.423, 1 H at 2.076, 1 In at 2.616, 1 P at 2.806, 1 H at 2.811"}]}, {"start": "a shake of the best", "energy_eV": 0.0}], "structure": {"cell_ang": [[4.176, 0.0, 0.0], [0.0, 5.906, 0.0], [0.0, 0.0, 25.0]], "atoms_ang": ["In 2.086 3.366 6.688", "P -0.002 -1.305 6.031", "In 4.174 5.904 8.248", "P 2.086 1.474 8.357", "In 6.262 8.878 10.453", "P 4.174 4.458 10.401", "In 8.351 11.813 12.515", "P 6.262 7.383 12.515", "In 10.439 14.762 14.610", "P 8.351 10.332 14.594", "In 12.527 17.738 16.657", "P 10.439 13.299 16.707", "In 14.615 20.566 18.883", "P 12.527 16.136 18.655", "H -0.002 5.147 19.804", "H 2.086 1.875 20.311"]}}, "clean_slab_r2SCAN": {"slab_gap_eV": 1.37, "ionisation_energy_of_the_highest_filled_level_which_may_be_a_surface_state_eV": 5.4, "largest_move_from_the_crystal's_sites_ang": 0.61}, "rigid_opening_clean_r2SCAN": {"columns": ["opening_ang", "energy_J_per_m2", "traction_GPa", "gap_eV"], "rows": ["0 | 0.0 | 0.0 | 1.02", "0.25 | 0.146 | 10.3 | 0.9", "0.65 | 0.676 | 14.5 | 0.74", "0.9 | 1.028 | 13.4 | 0.64", "1.4 | 1.589 | 8.82 | 0.47", "2.2 | 2.039 | 3.13 | 0.4", "apart | 2.26 | – | 0.55"]}, "run_times": ["r²SCAN relaxation of the crystal, in VASP (2 atoms): 186 s on 16 vCPUs (AMD EPYC).", "a search of cuts and their faces on the learned potential PET-MAD (14 atoms): 128 s on 16 vCPUs (AMD EPYC).", "r²SCAN relaxation of a slab, in VASP, 6 runs (14 to 16 atoms): 174 to 1,327 s each on 16 vCPUs (AMD EPYC, Intel Xeon).", "r²SCAN relaxation of a slab, from a shake, in VASP, 2 runs (14 to 16 atoms): 791 to 827 s each on 16 vCPUs (Intel Xeon).", "a search of faces in a wider cell on the learned potential PET-MAD (14 atoms): 208 s on 16 vCPUs (AMD EPYC).", "a search of a guest's sites on the learned potential PET-MAD (14 atoms): 318 s on 16 vCPUs (AMD EPYC).", "r²SCAN single point of the closed cell, in VASP, 5 runs (14 to 16 atoms): 98 to 786 s each on 16 vCPUs (AMD EPYC, Intel Xeon).", "r²SCAN single point of a slab, in VASP, 6 runs (14 to 16 atoms): 130 to 1,369 s each on 16 vCPUs (AMD EPYC, Intel Xeon).", "r²SCAN single point of a partly opened cut, in VASP, 12 runs (14 to 16 atoms): 212 to 776 s each on 16 vCPUs (AMD EPYC, Intel Xeon).", "PBEsol relaxation of the crystal, in VASP (2 atoms): 40 s on 16 vCPUs (AMD EPYC).", "PBEsol single point of the closed cell, in VASP, 2 runs (14 to 16 atoms): 90 to 208 s each on 16 vCPUs (Intel Xeon).", "PBEsol single point of a slab, in VASP, 4 runs (14 to 16 atoms): 200 to 272 s each on 16 vCPUs (AMD EPYC).", "PBEsol single point of a partly opened cut, in VASP, 2 runs (14 to 16 atoms): 214 to 343 s each on 16 vCPUs (AMD EPYC).", "r²SCAN+rVV10 single point of the closed cell, in VASP, 2 runs (14 to 16 atoms): 188 to 302 s each on 16 vCPUs (AMD EPYC, Intel Xeon).", "r²SCAN+rVV10 single point of a slab, in VASP, 4 runs (14 to 16 atoms): 371 to 516 s each on 16 vCPUs (AMD EPYC).", "r²SCAN+rVV10 single point of a partly opened cut, in VASP, 2 runs (14 to 16 atoms): 394 to 461 s each on 16 vCPUs (AMD EPYC, Intel Xeon).", "HSE06 single point of the closed cell, in VASP, 2 runs (14 to 16 atoms): 931 to 1,528 s each on 32 vCPUs (AMD EPYC).", "HSE06 single point of a slab, in VASP, 2 runs (14 to 16 atoms): 1,401 to 2,311 s each on 32 vCPUs (AMD EPYC).", "a search of a guest's sites in the crystal on the learned potential PET-MAD (14 atoms): 236 s on 16 vCPUs (AMD EPYC).", "r²SCAN relaxation of the crystal with its guest, in VASP, 4 runs (16 atoms): 483 to 1,655 s each on 16 vCPUs (AMD EPYC).", "r²SCAN relaxation of the crystal with its guest, from a shake, in VASP (16 atoms): 1,280 s on 16 vCPUs (AMD EPYC)."]}